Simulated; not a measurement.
{"property": "binding of a point defect to a dislocation", "host": "Ta", "host_structure": "bcc", "dislocation": "1/2⟨111⟩ 71° mixed dislocation", "burgers_vector": "1/2⟨111⟩, 2.84 Å long", "line": "⟨111⟩", "glide_plane": "{110}", "defect": "Fe in place of Ta", "series": ["Substitutes for Ta, and its vacancy, at the 1/2⟨111⟩ 71° mixed dislocation in Ta, by defect", "Fe in place of Ta at the dislocations of Ta, by dislocation", "Substitutional Fe at the 1/2⟨111⟩ 71° mixed dislocation in bcc elements, by host"], "definition": "The defect's energy in the perfect crystal less that at its best place found at the core, each over the same cell without it, so that a positive value means attraction. The defect is defined by the atoms added and removed, and may take any shape.", "cell": "A periodic cell of 414 atoms, 8.5 Å long along the line, has two straight dislocations of opposite sign. Each lies 19 Å from the nearest other, and the cell was strained to cancel its mean normal stresses across the line, which leaves shear stresses of up to 0.2 GPa. One dislocation takes the defect.", "method": "Plane-wave PAW DFT in our DFT code, at 0 K, with no vibrations or spin–orbit coupling. Every run has a cutoff of 330 eV (the middle of its fade, and below the program's default for many elements), with our DFT code's larger frozen core for Ta, and Gaussian smearing of 0.25 eV. PBEsol relaxed the structures, at its own lattice. The values in r²SCAN and RPBE are single points on those, scaled to each one's own volume. Each supercell's energy follows our DFT code's search for lower electronic states, magnetic ones included. The reference is a perfect supercell of 216 atoms with the same length along the line. Forces are under 0.02 eV/Å, with the atoms over 11 Å across the line from the defect held, on a 1×1×2 k-mesh that is shifted by a quarter step. Half-shifted meshes of 2×2×7 and 3×3×7 in the two cells, run from the same moments with no new search, change PBEsol's binding by -0.01 eV, which is added to each method's value. They also decide between places within 0.08 eV.", "search": "At the core the learned potential PET-OMat made 33 relaxations, from unlike sites and from random leaps. DFT relaxed 5 structures: the lowest of those and some sites picked for their strain or bonding. The perfect crystal was searched likewise, with 1 in DFT.", "known_errors": "This kind of calculation narrowly missed its check against measurements. r²SCAN gave 9 of 13 bindings within a factor of 1.5 (median error 18%), while H in Al, N in Fe, O in Ta and Ag in Al were 36 to 70% too weak. Differences between like cases had 13 of 16 signs right, but a median error of 53%, where 50% was allowed. That covers only the hosts Al, Fe, Ni, Cu, Ag, Ta and W. In a test with embedded-atom potentials, this cell bound a vacancy 14% more strongly in W and 15% more strongly in Fe than a cell over twice as wide. In 5 DFT repeats, a line at least half as long again changed the binding by 0.015 eV (3%) on average. In 11 random cases, a search twice as wide and from another seed changed none by over 0.03 eV (3%). On nine bindings in Al, Cu, Mo and W, eight of them in smaller cells, r²SCAN in VASP differed by 0.012 eV (2%) on average, and by at most 0.035 eV (9%). On 27 in Al, Nb and Ta it differed by 0.029 eV (4%) on average, and most for Fe, whose moments differed too: by 0.12 eV (14%) in Ta, and by 0.23 eV in Nb, where our DFT code found no binding. In 58 tests of r²SCAN, PBEsol and RPBE on small cells, these settings gave forces within 0.5% of those at 600 eV with the default cores.", "binding_energy_eV": {"PBEsol": 0.94, "r²SCAN": 0.85, "RPBE": 0.89}, "agreement": "All find attraction. They span 0.09 eV, or 10% of their mean size.", "second_code": {"about": "r²SCAN single points on the same structures and k-points, in VASP at 520 eV with its own PAW files and from the same starting moments, without the finer meshes' correction.", "binding_eV": {"VASP": 0.97, "our DFT code": 0.85}}, "by_place": {"about": "PBEsol's binding at each unlike place that it relaxed, on the relaxations' mesh, plus the finer meshes' change of the best place's binding. So the other rows can be 0.1 eV off.", "columns": ["x from the core's middle (Å)", "y", "the clean site's volume (% over the crystal's)", "nearest atoms", "binding (eV)"], "rows": [[-1.2, -0.8, -4.4, "7 Ta at 2.41–2.86 Å", 0.94], [1.3, -0.8, -4.3, "8 Ta at 2.41–3.01 Å", 0.94], [-3.8, -0.7, -1.4, "7 Ta at 2.43–2.82 Å", 0.53], [-2.6, -12.3, -0.2, "14 Ta at 2.72–3.30 Å", 0.04, "between the dislocations"], [-1.6, 2.0, 9.8, "8 Ta at 2.55–3.18 Å", -0.64]]}, "structures_in_PBEsol": {"about": "Of the main states. Atoms are given in Å from the guest, with z along the line, and at the core y normal to {110}. The crystal's nearest neighbours are 2.84 Å apart. A Löwdin charge depends on its basis, and suits only a comparison of the two places.", "clean_core": {"atoms_unlike_the_crystal's_by_common_neighbour_analysis_in_2.84_ang_of_line": {"other": 4}}, "at_the_core": {"ang_from_the_core's_middle": 1.5, "side": "the extra half-plane's (compressed)", "clean_site's_Voronoi_volume_percent_over_the_crystal's": -4.4, "nearest_atoms": "7 Ta at 2.41–2.86 Å", "ang_off_its_site": 0.25, "host_atoms_that_moved_over_0.3_bonds": 0, "Lowdin_charge_e": 0.36, "moment_added_to_the_cell_muB": 0.0, "atoms": ["Fe 0.00 0.00 0.00", "Ta 2.22 0.32 0.88", "Ta -2.22 0.42 -0.84", "Ta -1.26 -2.04 0.96", "Ta 1.22 -2.11 -0.94", "Ta 0.02 0.16 2.76", "Ta 0.04 0.17 -2.82", "Ta -0.23 2.57 1.23", "Ta -0.13 2.61 -1.51", "Ta 2.39 0.30 -1.86", "Ta -2.38 0.43 1.93", "Ta -1.31 -2.13 -1.87", "Ta 1.27 -2.19 1.88", "Ta 2.90 2.76 -0.34", "Ta -3.80 -1.89 0.07", "Ta -3.15 2.83 0.26"]}, "in_the_perfect_crystal": {"nearest_atoms": "14 Ta at 2.75–3.29 Å", "ang_off_its_site": 0.0, "host_atoms_that_moved_over_0.3_bonds": 0, "Lowdin_charge_e": 0.37, "moment_added_to_the_cell_muB": 0.0, "atoms": ["Fe 0.00 0.00 0.00", "Ta -1.30 -2.24 0.92", "Ta 1.30 2.24 -0.92", "Ta 1.30 -2.24 -0.92", "Ta -1.30 2.24 0.92", "Ta -2.59 0.00 -0.92", "Ta 2.59 0.00 0.92", "Ta 0.00 0.00 -2.78", "Ta 0.00 0.00 2.78", "Ta -1.34 -2.32 -1.90", "Ta 1.34 2.32 1.91", "Ta 1.34 -2.32 1.91", "Ta -1.34 2.33 -1.91", "Ta 2.68 0.00 -1.91", "Ta -2.68 0.00 1.91"]}}, "run_times": ["PBEsol relaxation of the host alone in the dipole's cell, with a search for lower electronic states, in our DFT code (414 atoms): 94 s on one H200.", "a search of a defect's sites and shapes, with the learned potential PET-OMat, 2 runs (216 to 414 atoms): 52 to 78 s each on 16 vCPUs (AMD EPYC, Intel Xeon).", "PBEsol relaxation of the defect in the dipole's cell, with a search for lower electronic states, in our DFT code, 5 runs (414 atoms): 80 to 109 s each on one H100.", "PBEsol single point of the host alone in the dipole's cell, on a finer mesh, in our DFT code (414 atoms): 33 s on one H200.", "PBEsol single point of the defect in the dipole's cell, on a finer mesh, in our DFT code, 2 runs (414 atoms): 32 to 36 s each on one H100.", "r²SCAN single point of the defect in the dipole's cell, with a search for lower electronic states, in our DFT code (414 atoms): 82 s on one H100.", "r²SCAN single point of the host alone in the dipole's cell, with a search for lower electronic states, in our DFT code (414 atoms): 128 s on one H100.", "RPBE single point of the defect in the dipole's cell, with a search for lower electronic states, in our DFT code (414 atoms): 59 s on one H100.", "RPBE single point of the host alone in the dipole's cell, with a search for lower electronic states, in our DFT code (414 atoms): 69 s on one H200.", "PBEsol relaxation of the host alone in the perfect supercell, with a search for lower electronic states, in our DFT code (216 atoms): 680 s on 16 vCPUs (AMD EPYC).", "PBEsol relaxation of the defect in the perfect supercell, with a search for lower electronic states, in our DFT code (216 atoms): 28 s on one H100.", "PBEsol single point of the host alone in the perfect supercell, on a finer mesh, in our DFT code (216 atoms): 20 s on one H200.", "PBEsol single point of the defect in the perfect supercell, on a finer mesh, in our DFT code (216 atoms): 21 s on one H100.", "r²SCAN single point of the defect in the perfect supercell, with a search for lower electronic states, in our DFT code (216 atoms): 29 s on one H100.", "r²SCAN single point of the host alone in the perfect supercell, with a search for lower electronic states, in our DFT code (216 atoms): 1,587 s on 16 vCPUs (AMD EPYC).", "RPBE single point of the defect in the perfect supercell, with a search for lower electronic states, in our DFT code (216 atoms): 37 s on one H100.", "RPBE single point of the host alone in the perfect supercell, with a search for lower electronic states, in our DFT code (216 atoms): 688 s on 16 vCPUs (AMD EPYC)."]}